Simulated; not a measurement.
{"formula": "GaZr5S8", "space_group": "C2/m", "property": "Bader charges", "method": {"name": "r²SCAN, with Bader's analysis of the density", "program": "our DFT code", "known_error": "In our tests on over 100 crystals, our DFT code's and VASP's mean charges of an element differed by 0.01 e in the median, and by about 0.3 e at most, in perchlorates, where our DFT code's match a calculation with all the electrons."}, "notes": ["Sites are numbered by element in the order of the structure's list, and are given only where an element's atoms differ by 0.05 e or more.", "A Bader charge is not an oxidation state: in a salt it's usually smaller, and in an alloy it also counts how the atoms share the space.", "Our own script averages the atoms' charges, and gives any maximum of the density on a bond between two like atoms of a non-metal or metalloid to those atoms.", "Electrons between the atoms, as in an electride, count as an atom's unless the density has a maximum there."], "values": {"mean_charges_e": {"Ga": 0.63, "Zr": 1.92, "S": -1.28}, "charges_of_unlike_sites_e": {"Zr1": 2.0, "Zr2": 1.89, "Zr3": 1.9, "S1": -1.28, "S2": -1.41, "S3": -1.22, "S4": -1.2}, "mean_basin_volumes_Å3": {"Ga": 29.2, "Zr": 13.2, "S": 26.6}}, "structure": {"cell": {"a": 18.609, "b": 3.612, "c": 9.434, "beta": 104.03}, "sites": [["Ga", "2a", 0, 0, 0], ["Zr", "2d", 0, 0.5, 0.5], ["Zr", "4i", 0.1649, 0, 0.4904], ["Zr", "4i", 0.206, 0, 0.8494], ["S", "4i", 0.0759, 0, 0.6648], ["S", "4i", 0.2598, 0, 0.329], ["S", "4i", 0.3396, 0, 0.0012], ["S", "4i", 0.4116, 0, 0.6736]], "relaxed_in": "r²SCAN", "starting_structure": "a guess, made by putting other elements into a known structure and scaling its cell"}, "ground_state": {"method": "r²SCAN", "program": "our DFT code", "energy_above_hull_meV_per_atom": 111, "magnetic_order": "none"}, "run_times": {"this_property": ["Our DFT code, r²SCAN single point with Bader charges (14 atoms, 360 k-points): 20 s on 16 vCPUs (AMD EPYC)."]}}